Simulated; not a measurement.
{"formula": "Hf6O", "space_group": "P-31m", "property": "plasma frequency and Fermi velocity", "method": {"name": "r²SCAN", "program": "The DFT code and BoltzTraP2 26.3.1", "known_error": "In our tests on 28 metals, its plasma frequencies missed the measured ones by 13% in the median and were mostly too high, most of all in the magnets Fe and FeSn, at 1.7 and 2.6 times the measured."}, "notes": ["BoltzTraP2 interpolated the bands from 3894 irreducible k-points. The sums over the Fermi surface are at 300 K, without spin–orbit coupling. The plasma frequency is Drude's, unscreened. All electrons are taken to have one mean free path λ, which isn't calculated. Correlations that make electrons heavier are left out."], "caution": "The crystal's structure or ground state is in some doubt; see the notes after the results.", "values": {"plasma_frequency_eV": 3.12, "rms_fermi_velocity_1e5_m_per_s": 4.11, "resistivity_times_mean_free_path_1e-16_ohm_m2": 21.5, "lowest_plasma_frequency_eV": 2.51, "highest_plasma_frequency_eV": 4.07, "resistivity_times_mean_free_path_along_best_axis_1e-16_ohm_m2": 13.1, "resistivity_times_mean_free_path_along_worst_axis_1e-16_ohm_m2": 31.6}, "structure": {"cell": {"a": 5.555, "c": 5.096}, "sites": [["Hf", "6k", 0.3325, 0, 0.2569], ["O", "1a", 0, 0, 0]], "relaxed_in": "r²SCAN", "starting_structure": "a guess, made by putting other elements into another crystal's structure, and relaxing or resizing it with learned potentials"}, "ground_state": {"method": "r²SCAN", "program": "dft", "energy_above_hull_meV_per_atom": 10, "magnetic_order": "none"}, "notes_on_the_results": {"notes": ["The plasma frequency is 2.51 eV in the ab plane and 4.07 along c, with a root mean square of 3.12. On their own k-mesh, these sums have 0.43 states per eV and atom at the Fermi level.", "The resistivity times λ is 31.6 × 10⁻¹⁶ Ω m² in the ab plane and 13.1 along c, with a harmonic mean of 21.5.", "The remaining notes are on the crystal's structure and ground state.", "The crystal lies 10 meV per atom above another structure of this formula, one built by analogy with a form of Ti₆O, in space group P-31c."]}, "run_times": {"this_property": ["r²SCAN single point with band energies (7 atoms, 392 k-points, bands at 88 k-points): 19 s on 4 vCPUs (AMD EPYC).", "r²SCAN single point with band energies, 9 runs (7 atoms, 392 k-points): from 10 s (bands at 205 k-points) to 37 s (bands at 1,947 k-points) on 16 vCPUs (AMD EPYC), summing to 3.0 min.", "BoltzTraP2, band interpolation and Boltzmann transport, 4 runs (7 atoms, 6 bands): from 3 s (88 irreducible k-points) to 13 s (1,430 irreducible k-points) on 4 vCPUs (Intel Xeon), summing to 23 s.", "BoltzTraP2, band interpolation and Boltzmann transport (7 atoms, 6 bands, 3,894 irreducible k-points): 2.2 min on 32 vCPUs (AMD EPYC).", "Together these used 2.0 vCPU-hours."]}}